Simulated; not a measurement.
{"formula": "BiMgO(PO4)", "space_group": "P2_1/c", "property": "orbital make-up of the electronic states", "method": {"name": "r²SCAN, with Löwdin's projections of the states", "program": "our DFT code", "known_error": "In our tests on 61 crystals, our DFT code and VASP agreed within 0.05 eV on a centre and 1 point on a share nine times in ten, but another choice of orbitals often changes a share by 10 to 60% of itself, and typically moves a centre by 0.1 eV, or by 0.3 for an early metal's d and 0.7 for a metal's p."}, "notes": ["Our DFT code projects the states on free atoms' orbitals, made orthogonal by Löwdin's method, and our own script averages over energy, so counts and shares are approximate.", "A shell's centre is the mean energy of the middle 80% of its filled states, over all its element's atoms, and its marks are the means around their 10% and 90% points. Its count includes its share of the bonds, so a formally empty shell has one too.", "What a shell has below the lowest energy that is counted, as in the 2s bands of N, O and F, is left out, so its count can be short.", "Energies are from the valence-band top, and states are counted down to −12 eV, or −17 for Bi 6s. A shell may have gaps between its marks, so its centre is a mean and needn't be a level. Weight in a distant band can pull a mark far out, and the centre too.", "The shares of the highest filled and the lowest empty state are means over any states that are degenerate with them. Those within 0.3 eV can differ, since a flatter band nearby can outweigh that state.", "The rest of the states lies in shells that aren't named, such as most elements' outer s, or in no orbital, as between the atoms. Most metals' empty p shells aren't projected on, so their neighbours' counts and shares take in part of that weight.", "These states are calculated without spin–orbit coupling, which would split Bi 6p.", "The remaining notes are on the crystal's structure and ground state.", "With spin–orbit coupling a gap in r²SCAN is usually too narrow, so it needn't be nearer the real one than the gap without."], "values": {"filled_shells": {"Bi 6s": {"electrons_per_atom": 1.8, "centre_eV": -7.72, "lower_mark_eV": -9.7, "upper_mark_eV": -0.7}, "Bi 6p": {"electrons_per_atom": 1.3, "centre_eV": -3.24, "lower_mark_eV": -5.9, "upper_mark_eV": -0.8}, "P 3p": {"electrons_per_atom": 1.0, "centre_eV": -5.12, "lower_mark_eV": -5.9, "upper_mark_eV": -2.7}, "O 2p": {"electrons_per_atom": 5.1, "centre_eV": -2.62, "lower_mark_eV": -6.1, "upper_mark_eV": -0.6}}, "shares_within_0.3_eV_of_the_valence_band_top_percent": {"O 2p": 83, "Bi 6s": 9, "Bi 6p": 5, "the rest": 2}, "shares_within_0.3_eV_of_the_conduction_band_bottom_percent": {"Bi 6p": 72, "O 2p": 12, "P 3p": 2, "Bi 6s": 1, "the rest": 14}, "shares_of_the_highest_filled_state_percent": {"O 2p": 81, "Bi 6s": 11, "Bi 6p": 7, "the rest": 1}, "shares_of_the_lowest_empty_state_percent": {"Bi 6p": 75, "O 2p": 12, "P 3p": 1, "Bi 6s": 1, "the rest": 12}}, "structure": {"cell": {"a": 5.245, "b": 11.228, "c": 7.515, "beta": 113.67}, "sites": [["Bi", "4e", 0.0754, 0.0977, 0.1897], ["Mg", "4e", 0.4426, 0.084, 0.8141], ["P", "4e", 0.199, 0.6515, 0.9781], ["O", "4e", 0.1185, 0.1711, 0.6142], ["O", "4e", 0.2389, 0.025, 0.9846], ["O", "4e", 0.28, 0.5793, 0.1669], ["O", "4e", 0.2958, 0.5827, 0.838], ["O", "4e", 0.3304, 0.7233, 0.5178]], "relaxed_in": "r²SCAN", "starting_structure": "a guess, made by putting other elements into another crystal's structure, and relaxing or resizing it with learned potentials"}, "ground_state": {"method": "r²SCAN", "program": "our DFT code", "energy_above_hull_meV_per_atom": 0, "magnetic_order": "none"}, "notes_on_the_results": {"notes": ["The remaining notes are on the crystal's structure and ground state.", "Without spin–orbit coupling, a wide gap in r²SCAN of an oxide of Bi is typically within about 10% of the measured edge of absorption."]}, "run_times": {"this_property": ["Our DFT code, r²SCAN single point with density of states (32 atoms, 60 k-points, 440-point k-mesh for the density of states): 88 s on 16 vCPUs (AMD EPYC)."]}}